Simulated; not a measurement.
{"property": "segregation of a dopant, solute or vacancy to a planar fault", "host": "SiC", "host_structure": "4H", "fault": "double Shockley stacking fault (6,2) on (0 0 0 1)", "guest": "Sn on a site of Si, neutral", "series": ["Guests on sites of Si at the double Shockley stacking fault (6,2) on (0 0 0 1) in 4H-SiC"], "definition": "A segregation energy is that of the cell with the guest at a site, less that with it at the reference, 13.5 Å from the fault's middle. A negative one means that the fault binds the guest. The fault's numbers are Zhdanov's, counted towards the Si face. The record is for this charge alone, which needn't be the stable one. The perfect crystal has two unlike sites, and the reference is the lower, which is hexagonal. Far from the fault the cubic one lies 0.043 eV higher in r²SCAN, and that much of such a site's energy isn't the fault's doing.", "method": "r²SCAN in VASP 6.6.1, with plane waves and PAW, in a fixed periodic cell of 288 sites, in which the faults lie 30 Å apart and the guest 10.7 Å from its images. The learned potential PET-MAD, which knows no charge, relaxed 24 starts, with the guest or its neighbours pushed off each site. r²SCAN relaxed every atom, from each ideal site, shaken and without symmetry. It took the PAW files C, Si and Sn_d, and our own optimiser moved the atoms. Any Bader charges are critic2's, on VASP's grid, and any moments are within the PAW spheres. The plane waves had a cutoff of 500 eV, with Gaussian smearing of 0.01 eV, and energies are taken to zero width. The k-mesh was 2×2×1, shifted off Γ. Each final structure was run with and without spin, unless it had closed shells and a gap of over 0.4 eV, and the lower state kept. HSE06 and PBEsol repeated the main sites as single points on r²SCAN's structures, at 500 and 500 eV. The structures were scaled by 1.001 for PBEsol, which brings the pure host to that functional's own volume. HSE06 began from r²SCAN's spin, at the one k-point (¼, ¼, ¼) and with a coarser grid for the orbitals, and its energies add r²SCAN's change from those to its own mesh and grid. There is no spin–orbit coupling, and no vibration or temperature. Neighbours are listed out to 2.30 Å, or to 1.22 times the nearest one's distance if that is more. The clean fault's and the perfect crystal's values are from smaller cells, with their own meshes and cutoffs.", "known_errors": "No segregation energy has been checked against a measurement. Wider or longer cells moved ten guests' energies by 0.003 eV (3%) on average, and at most by 0.019. A search with about three times the starts, and harder shakes, changed one of 32 cases drawn at random by over 0.01 eV: an interstitial H, by 0.08. None of those guests had a lone pair. Any checks and tests that are quoted were made in another program, our DFT code, on like cells. On 33 cases in semiconductors, the two programs' segregation energies differed on average by 0.005 eV (2%) in r²SCAN and 0.004 (2%) in HSE06, and at most by 0.04 of 1.5 eV.", "segregation_energy_on_the_site_nearest_the_fault's_middle_eV": {"r2SCAN": 0.042, "HSE06": 0.04, "PBEsol": 0.037}, "agreement": "The methods agree on the sign. They span 0.005, or 13% of their mean size.", "lowest_site_near_the_fault": {"height_ang": 1.57, "segregation_energy_eV": {"r2SCAN": 0.041, "HSE06": 0.04, "PBEsol": 0.036}}, "sites": [{"height_ang": -0.95, "segregation_energy_eV": {"r2SCAN": 0.042, "HSE06": 0.04, "PBEsol": 0.037}, "r2SCAN": {"without_the_guest": {"stacking": "cubic", "neighbours_ang": "3 C at 1.883, 1 C at 1.888"}, "neighbours_ang": "3 C at 2.086, 1 C at 2.093", "move_off_the_site_ang": 0.0, "bader_charge_e": 1.5, "gap_on_a_mesh_that_misses_the_band_edges_eV": 2.32}}, {"height_ang": 1.57, "segregation_energy_eV": {"r2SCAN": 0.041, "HSE06": 0.04, "PBEsol": 0.036}, "r2SCAN": {"without_the_guest": {"stacking": "cubic", "neighbours_ang": "3 C at 1.883, 1 C at 1.888"}, "neighbours_ang": "3 C at 2.086, 1 C at 2.092", "move_off_the_site_ang": 0.0, "bader_charge_e": 1.5, "gap_on_a_mesh_that_misses_the_band_edges_eV": 2.33}}, {"height_ang": -3.46, "segregation_energy_eV": {"r2SCAN": 0.041}, "r2SCAN": {"without_the_guest": {"stacking": "cubic", "neighbours_ang": "3 C at 1.883, 1 C at 1.888"}, "neighbours_ang": "3 C at 2.086, 1 C at 2.092", "move_off_the_site_ang": 0.0, "bader_charge_e": 1.5, "gap_on_a_mesh_that_misses_the_band_edges_eV": 2.3}}, {"height_ang": 4.08, "segregation_energy_eV": {"r2SCAN": 0.044}, "r2SCAN": {"without_the_guest": {"stacking": "cubic", "neighbours_ang": "4 C at 1.884"}, "neighbours_ang": "3 C at 2.085, 1 C at 2.091", "move_off_the_site_ang": 0.0, "bader_charge_e": 1.5, "gap_on_a_mesh_that_misses_the_band_edges_eV": 2.33}}, {"height_ang": -13.53, "role": "the reference", "stands_at_eV": 0.0, "r2SCAN": {"without_the_guest": {"stacking": "hexagonal", "neighbours_ang": "3 C at 1.885, 1 C at 1.892"}, "neighbours_ang": "3 C at 2.088, 1 C at 2.093", "move_off_the_site_ang": 0.01, "bader_charge_e": 1.5, "gap_on_a_mesh_that_misses_the_band_edges_eV": 2.3}}, {"height_ang": 14.15, "segregation_energy_eV": {"r2SCAN": 0.043}, "r2SCAN": {"without_the_guest": {"stacking": "cubic", "neighbours_ang": "4 C at 1.883"}, "neighbours_ang": "4 C at 2.087", "move_off_the_site_ang": 0.01, "bader_charge_e": 1.6, "gap_on_a_mesh_that_misses_the_band_edges_eV": 2.31}}], "relaxation_volume_at_the_reference_from_the_cell's_pressure_r2SCAN_ang3": 9.6, "clean_fault_r2SCAN": {"energy_mJ_per_m2": -1.0, "expansion_along_the_normal_ang": -0.014, "volume_for_each_site_ang3": 10.31}, "perfect_crystal_r2SCAN": {"space_group": "P6_3mc (186)", "unstrained_cell_to_which_the_indices_refer": {"a_ang": 3.076, "b_ang": 3.076, "c_ang": 10.071, "alpha": 90.0, "beta": 90.0, "gamma": 120.0}, "bulk_modulus_at_fixed_shape_and_sites_GPa": 228, "unstrained_gap_on_its_own_denser_mesh_eV": 2.61}, "structures_r2SCAN": {"about": "The atoms are those nearest the guest, in Å from it, with z along the fault's normal.", "cell_ang": [[9.228, -5.328, 0.0], [0.0, 10.655, 0.0], [-1.538, 0.888, 30.199]], "at_a_height_of_-0.95_ang": ["Sn 0.000 0.000 0.000", "C 1.702 -0.983 -0.699", "C -1.701 -0.983 -0.699", "C 0.000 1.965 -0.700", "C 0.001 0.000 2.093", "Si 1.551 2.708 -0.008", "Si -1.569 -2.697 -0.008", "Si -3.120 -0.011 -0.008", "Si -1.550 2.707 -0.009", "Si 3.121 -0.011 -0.009", "Si 1.570 -2.697 -0.008", "Si 1.554 0.897 2.562", "Si 0.000 -1.794 2.563", "Si -1.554 0.897 2.563", "Si 1.569 -0.906 -2.553", "Si -1.569 -0.906 -2.553", "Si 0.000 1.812 -2.553"], "at_the_reference": ["Sn 0.000 0.000 0.000", "C 0.000 1.964 -0.708", "C -1.701 -0.982 -0.708", "C 1.701 -0.982 -0.708", "C 0.000 0.000 2.093", "Si 1.546 2.709 -0.012", "Si 3.120 -0.015 -0.012", "Si -1.573 -2.694 -0.012", "Si 1.573 -2.694 -0.012", "Si -3.120 -0.015 -0.012", "Si -1.547 2.709 -0.012", "Si 0.000 1.796 2.565", "Si -1.555 -0.898 2.565", "Si 1.555 -0.898 2.565", "Si -1.569 -0.905 -2.561", "Si 0.000 1.811 -2.561", "Si 1.568 -0.905 -2.561"]}, "run_times": ["r²SCAN relaxation of the perfect crystal, in VASP (8 atoms): 614 s on 16 vCPUs (AMD EPYC).", "r²SCAN relaxation of a fault, with single points of it and of the perfect crystal, in VASP (24 atoms): 540 s on 32 vCPUs (AMD EPYC).", "a search of a guest's sites and forms on the learned potential PET-MAD (288 atoms): 111 s on 16 vCPUs (Intel Xeon).", "r²SCAN runs of the wide cell without a guest, in VASP, 2 runs (288 atoms): 780 to 5,371 s each on 32 vCPUs (Intel Xeon).", "r²SCAN relaxation and single point of a guest at one site, in VASP, 6 runs (288 atoms): 3,111 to 5,557 s each on 32 vCPUs (AMD EPYC, Intel Xeon).", "HSE06 single points on r²SCAN's structures, in VASP, 3 runs (288 atoms): 3,030 to 4,042 s each on 32 vCPUs (AMD EPYC).", "PBEsol search for the perfect crystal's volume, in VASP (8 atoms): 41 s on 16 vCPUs (AMD EPYC).", "PBEsol single points on r²SCAN's structures, in VASP, 3 runs (288 atoms): 437 to 622 s each on 32 vCPUs (AMD EPYC)."]}